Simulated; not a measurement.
{"reaction": "SiHCl3 + CH3CH(CH3)OH → SiCl3OCH(CH3)2 + H2", "what": "Protolysis in the gas: the CH3CH(CH3)O of CH3CH(CH3)OH takes the place of H on Si, and that leaves with its H.", "about": "One reaction of two uncharged molecules in the gas. The first is a precursor for atomic layer or chemical vapour deposition, a fragment of one or the product of its earlier exchanges, and the other a co-reactant, etchant, by-product or radical that it may meet. Such reactions run where doses overlap, and are only analogues of those on a surface. The reaction was listed by rule, so the same pair may react faster in another way, and its molecules may never have been made. Each is taken as a monomer, though some, such as BH3 and many of Al's, dimerise. Formulas show which atoms are joined, and no multiple bonds.", "method": {"program": "PySCF 2.15.1, in Gaussian basis sets with density fitting. Elements beyond Kr have scalar-relativistic core potentials, and lighter ones no relativity.", "search": "The learned potential OrbMol-v2 searched each molecule's shapes, conformers and spins. It sought the path from random guesses with the bonds half made, and by drawing the free molecules together, and followed each saddle down on both sides. Isomers of one complex are taken to interconvert freely.", "structures": "The lowest few forms of each molecule and the lowest path's saddles were relaxed in ωB97X-D3(BJ), in def2-TZVP with def2-SVP on C and H. So were that path's intermediates, and the reactants' complex and the deepest one where the potential binds them by over 34 kJ/mol, in one whole spin. That functional also gave the harmonic vibrations (by finite differences), the dipoles, the Mayer bond orders and the Hirshfeld charges, whose free atoms are spherical, spin-restricted Hartree–Fock ones.", "energies": "Single points on those structures in def2-TZVPD, with no counterpoise correction. ωB97M-V is the main method, and each molecule has the spin that is lowest in it. Open shells are unrestricted, and so is a singlet saddle, pair's complex or molecule with a partly filled d shell, where ωB97X-D3(BJ) finds that lower. Those states were tested for stability only in that functional, from which the others start. The d⁰ molecules of Cr, Ru and Os were tested too, unless a doubt says otherwise, but are taken as open shells only where all four functionals prefer that by 8 kJ/mol or more, since exact exchange favours it. Other singlet molecules are restricted and untested. r²SCAN has no exact exchange, and usually puts barriers too low. Spin–orbit coupling is left out, but for the levels of free O, OH and halogen atoms, which are from separate first-order PBE0 runs in our DFT code.", "CCSD(T)": "On restricted Hartree–Fock orbitals with a frozen core, in def2-TZVPP, plus MP2's change on going to def2-QZVPP. It isn't extrapolated to a complete basis. Transition metals' outer s and p shells, and the d shells of Ga to Br and In to I, are correlated in these valence bases with no counterpoise correction, which overbinds their saddles and complexes (by up to 26 kJ/mol, or 39%, in a few tests in MP2).", "thermal_terms": "Ideal gases at 1 bar, of rigid rotors with unscaled harmonic vibrations, each in one conformer. The entropy of modes under about 100 cm⁻¹ is damped by Grimme's formula. All the methods share these terms.", "rates": "Transition-state theory from the free reactants over each saddle, with Eckart's tunnelling. That is in series with their meeting, as hard spheres 5 Å across, and with the products' parting, by detailed balance with such a meeting (or for a single product, with its falling apart at kT/h). They're forward rates, in the limit of high pressure, with any complex in a steady state. An error of 10 kJ/mol changes one eightfold at 300 °C. The shared entropies' error can be tenfold too, and isn't in the spread."}, "known_errors": ["Against measurements on small molecules, ωB97M-V missed three of our five marks. Its reaction enthalpies are off by 7 kJ/mol on average (8%) in 27 cases with no transition metal, which passed, and by 20 (24%) in 14 with one, which missed. Its 16 rates of abstraction are off threefold on average, which passed. Its 12 other rates are off twentyfold, and their changes between like cases by 106%, which missed. The worst are its only two of transition metals: Ti(NMe2)4 with NH3 is ten million times too slow, for no known reason, and Fe(CO)4 with H2, which changes spin, 20,000 times too fast. Its 20 activation energies are off by 7 kJ/mol (42%), which missed. In that order CCSD(T), which lacks that Ti case, is off by 6%, 16%, elevenfold, eightfold and 21%. Four more cases have no calculated rate. Nearly all the rates are of silanes and germanes, and none is of Mo, W, Ru, Rh or Ir, nor of an exchange between centres, a silylation, an addition to an oxo or a transfer of O.", "In 47 random cases with a rate, most of them small, a separate search from other random starts gave one over ten times higher in 1 (2%), by 300,000 times, and over ten times lower in 2.", "DFT refines only the potential's lowest saddle for a stage, unless that fails. "], "molecules": {"SiHCl3": {"spin": "singlet", "reacting_bonds": ["Si–H 1.47 Å, order 0.94"], "charges_e": ["Si +0.35"], "dipole_D": 0.83, "symmetry_number": 3}, "CH3CH(CH3)OH": {"spin": "singlet", "reacting_bonds": ["H–O 0.96 Å, order 0.98"], "dipole_D": 1.7, "symmetry_number": 1}, "SiCl3OCH(CH3)2": {"spin": "singlet", "reacting_bonds": ["Si–O 1.61 Å, order 1.30"], "charges_e": ["Si +0.40"], "dipole_D": 2.37, "symmetry_number": 1}, "H2": {"spin": "singlet", "reacting_bonds": ["H–H 0.76 Å, order 1.00"], "dipole_D": 0.0, "symmetry_number": 2}}, "reaction_enthalpy_at_298_K_kJ_mol": {"ωB97M-V": -110.1, "PW6B95-D3(BJ)": -107.7, "PBE0-D3(BJ)": -101.4, "r²SCAN-D4": -113.6, "CCSD(T)": -109.6, "range": "12.2 kJ/mol, 11% of their mean size", "signs": "agree"}, "of_which_zero_point_kJ_mol": -19.0, "reaction_entropy_at_298_K_J_mol_K": -56.4, "ωB97M-V_reaction_free_energy_at_1_bar_kJ_mol": {"100 °C": -88.3, "200 °C": -81.9, "300 °C": -75.7, "400 °C": -69.6}, "paths": [{"whole_spin": "singlet", "tries": 176, "path": "The lowest found. A lower one may exist.", "stages": [{"saddle_between": "the reactants' complex and the products' complex, by descents on the potential, whose saddle is like this one", "imaginary_mode_cm-1": "1368i", "enthalpy_over_the_free_reactants_at_298_K_kJ_mol": {"ωB97M-V": 106.6, "PW6B95-D3(BJ)": 105.4, "PBE0-D3(BJ)": 98.7, "r²SCAN-D4": 93.6, "CCSD(T)": 115.3, "range": "21.7 kJ/mol, 21% of their mean size", "signs": "agree"}, "of_which_zero_point_kJ_mol": -6.4, "entropy_at_298_K_J_mol_K": -178.7, "parting": ["Si–H 1.69 Å, order 0.57", "H–O 1.15 Å, order 0.46"], "forming": ["Si–O 1.76 Å, order 0.84", "H–H 1.11 Å, order 0.37"], "other_bonds_between_the_two": ["Si–H 1.87 Å, order 0.19"], "charge_on_the_first_reactants_atoms_e": -0.18, "structure_Å": "Cl 0.00 0.00 0.00; Si 1.74 1.09 0.01; H 2.24 0.24 -1.36; Cl 1.20 2.53 1.43; Cl 3.33 0.27 1.02; C 2.21 4.13 -2.76; H 2.14 3.50 -3.66; H 1.84 5.14 -3.01; H 3.27 4.22 -2.47; C 1.39 3.55 -1.63; H 1.50 4.16 -0.72; C -0.08 3.36 -1.96; H -0.62 2.92 -1.10; H -0.20 2.69 -2.83; H -0.54 4.33 -2.20; O 1.98 2.26 -1.27; H 2.15 1.26 -1.80"}]}], "rates": {"°C": [100, 200, 300, 400], "log10_rate_constant_cm3_per_molecule_and_s": {"ωB97M-V": [-30.1, -27.2, -25.2, -23.7], "PW6B95-D3(BJ)": [-30.0, -27.0, -25.1, -23.6], "PBE0-D3(BJ)": [-29.0, -26.3, -24.4, -23.1], "r²SCAN-D4": [-28.3, -25.7, -24.0, -22.7], "CCSD(T)": [-31.3, -28.1, -26.0, -24.4], "range": [3.0, 2.4, 2.0, 1.7]}, "ωB97M-V_log10_chance_per_collision": [-20.7, -17.8, -15.8, -14.4], "ωB97M-V_limited_at_300_°C_by": "a saddle", "ωB97M-V_tunnelling_factor_at_the_highest_saddle": [4.5, 2.3, 1.7, 1.5]}, "run_times": ["search over shapes, conformers and spins, with the learned potential OrbMol-v2, 4 runs (2 to 15 atoms): 12 to 34 s each on 4 vCPUs (AMD EPYC, Intel Xeon).", "ωB97X-D3(BJ) relaxations and vibrations, and single points in four functionals, in PySCF, 2 runs (5 to 15 atoms): 83 to 989 s each on 8 vCPUs (AMD EPYC, Intel Xeon).", "ωB97X-D3(BJ) relaxations and vibrations, and single points in four functionals, in PySCF, 2 runs (2 to 12 atoms): 8 to 201 s each on 4 vCPUs (AMD EPYC).", "search for a reaction's path, with the learned potential OrbMol-v2, 2 runs (17 atoms): 421 to 463 s each on 16 vCPUs (AMD EPYC).", "ωB97X-D3(BJ) saddle search and vibrations, and single points in four functionals, in PySCF (17 atoms): 1,091 s on 8 vCPUs (AMD EPYC).", "CCSD(T) in a triple-zeta basis, and MP2 in that and a quadruple-zeta one, in PySCF (17 atoms): 2,047 s on 32 vCPUs (AMD EPYC).", "CCSD(T) in a triple-zeta basis, and MP2 in that and a quadruple-zeta one, in PySCF, 2 runs (2 to 5 atoms): 4 to 143 s each on 4 vCPUs (AMD EPYC).", "CCSD(T) in a triple-zeta basis, and MP2 in that and a quadruple-zeta one, in PySCF (12 atoms): 253 s on 8 vCPUs (Intel Xeon).", "CCSD(T) in a triple-zeta basis, and MP2 in that and a quadruple-zeta one, in PySCF (15 atoms): 3,102 s on 16 vCPUs (AMD EPYC)."]}